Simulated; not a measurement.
{"formula": "Cs5InPb8", "space_group": "R-3m", "property": "Bader charges", "method": {"name": "r²SCAN, with Bader's analysis of the density", "program": "our DFT code", "known_error": "In our tests on over 100 crystals, our DFT code's and VASP's mean charges of an element differed by 0.01 e in the median, and by about 0.3 e at most, in perchlorates, where our DFT code's match a calculation with all the electrons."}, "notes": ["Sites are numbered by element in the order of the structure's list, and are given only where an element's atoms differ by 0.05 e or more.", "A Bader charge is not an oxidation state: in a salt it's usually smaller, and in an alloy it also counts how the atoms share the space.", "Our own script averages the atoms' charges, and gives any maximum of the density on a bond between two like atoms of a non-metal or metalloid to those atoms.", "The values leave out spin–orbit coupling."], "caution": "The crystal's structure or ground state is in some doubt; see the notes after the results.", "structure": {"cell": {"a": 7.426, "c": 39.499}, "sites": [["Cs", "3a", 0, 0, 0], ["Cs", "6c", 0, 0, 0.1795], ["Cs", "6c", 0, 0, 0.2792], ["In", "3b", 0, 0, 0.5], ["Pb", "6c", 0, 0, 0.3761], ["Pb", "18h", 0.1469, 0.8531, 0.5638]], "relaxed_in": "r²SCAN", "starting_structure": "a guess, made by putting other elements into another crystal's structure, and relaxing or resizing it with learned potentials"}, "values": {"mean_charges_e": {"Cs": 0.7, "In": -0.02, "Pb": -0.43}, "charges_of_unlike_sites_e": {"Cs1": 0.76, "Cs2": 0.68, "Cs3": 0.69, "Pb1": -0.54, "Pb2": -0.4}, "mean_basin_volumes_Å3": {"Cs": 43.6, "In": 31.6, "Pb": 47.4}}, "ground_state": {"method": "r²SCAN", "program": "our DFT code", "energy_above_hull_meV_per_atom": 0, "magnetic_order": "none"}, "notes_on_the_results": {"notes": ["The remaining notes are on the crystal's structure and ground state.", "Spin–orbit coupling narrows the gap in r²SCAN little, if at all. In our tests on such compounds of Pb, Bi or Po, that gap was typically 20 to 30% narrower than HSE06's, which may itself be too wide."]}, "run_times": {"this_property": ["Our DFT code, r²SCAN single point with Bader charges (14 atoms, 64 k-points): 43 s on 4 vCPUs (Intel Xeon)."]}}